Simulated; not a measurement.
{"formula": "Ba4Bi2O9", "space_group": "P-1", "property": "orbital make-up of the electronic states", "method": {"name": "r²SCAN, with Löwdin's projections of the states", "program": "our DFT code", "known_error": "In our tests on 61 crystals, our DFT code and VASP agreed within 0.05 eV on a centre and 1 point on a share nine times in ten, but another choice of orbitals often changes a share by 10 to 60% of itself, and typically moves a centre by 0.1 eV, or by 0.3 for an early metal's d and 0.7 for a metal's p."}, "notes": ["Our DFT code projects the states on free atoms' orbitals, made orthogonal by Löwdin's method, and our own script averages over energy, so counts and shares are approximate.", "A shell's centre is the mean energy of the middle 80% of its filled states, over all its element's atoms, and its marks are the means around their 10% and 90% points. Its count includes its share of the bonds, so a formally empty shell has one too.", "What a shell has below the lowest energy that is counted, as in the 2s bands of N, O and F, is left out, so its count can be short.", "Energies are from the valence-band top, and states are counted down to −12 eV, or −17 for Ba 5p and Bi 6s. A shell may have gaps between its marks, so its centre is a mean and needn't be a level. Weight in a distant band can pull a mark far out, and the centre too.", "The shares of the highest filled and the lowest empty state are means over any states that are degenerate with them. Those within 0.3 eV can differ, since a flatter band nearby can outweigh that state.", "The rest of the states lies in shells that aren't named, such as most elements' outer s, or in no orbital, as between the atoms. Most metals' empty p shells aren't projected on, so their neighbours' counts and shares take in part of that weight.", "The empty d shell of Ba is projected on for the shares, and not for the counts.", "The d shell of Ba is wide enough to take in part of the neighbours' states, so its weight in the filled states can be too high.", "These states are calculated without spin–orbit coupling, which would split Ba 5p and Bi 6p.", "The remaining notes are on the crystal's structure and ground state.", "The gap in r²SCAN is typically 20 to 30% too narrow, by our tests."], "values": {"filled_shells": {"Ba 5p": {"electrons_per_atom": 5.9, "centre_eV": -10.49, "lower_mark_eV": -10.9, "upper_mark_eV": -9.1}, "Bi 6s": {"electrons_per_atom": 1.0, "centre_eV": -8.19, "lower_mark_eV": -10.1, "upper_mark_eV": -6.9}, "Bi 6p": {"electrons_per_atom": 1.1, "centre_eV": -3.37, "lower_mark_eV": -5.4, "upper_mark_eV": -2.1}, "O 2p": {"electrons_per_atom": 5.2, "centre_eV": -1.36, "lower_mark_eV": -4.2, "upper_mark_eV": -0.4}}, "shares_within_0.3_eV_of_the_valence_band_top_percent": {"O 2p": 93, "Ba 5d": 2, "the rest": 4}, "shares_within_0.3_eV_of_the_conduction_band_bottom_percent": {"O 2p": 60, "Bi 6s": 22, "Bi 6p": 3, "Ba 5d": 3, "the rest": 12}, "shares_of_the_highest_filled_state_percent": {"O 2p": 95, "Ba 5d": 2, "the rest": 3}, "shares_of_the_lowest_empty_state_percent": {"O 2p": 58, "Bi 6s": 20, "Bi 6p": 2, "Ba 5d": 1, "the rest": 18}}, "structure": {"cell": {"a": 6.242, "b": 8.797, "c": 11.012, "alpha": 113.94, "beta": 105.86, "gamma": 90.93}, "sites": [["Ba", "2i", 0.151, 0.3879, 0.3097], ["Ba", "2i", 0.1507, 0.9104, 0.3111], ["Ba", "2i", 0.3263, 0.3265, 0.6594], ["Ba", "2i", 0.4948, 0.7435, 0.9952], ["Bi", "1a", 0, 0, 0], ["Bi", "1c", 0, 0.5, 0], ["Bi", "2i", 0.3484, 0.8445, 0.6771], ["O", "2i", 0.0547, 0.7604, 1.0048], ["O", "2i", 0.0675, 0.8115, 0.5141], ["O", "2i", 0.1261, 0.9347, 0.8263], ["O", "2i", 0.2238, 0.425, 0.8883], ["O", "2i", 0.2553, 0.5732, 0.1871], ["O", "2i", 0.2858, 0.6229, 0.687], ["O", "2i", 0.3267, 0.112, 0.1364], ["O", "2i", 0.4318, 0.2324, 0.4375], ["O", "2i", 0.4349, 0.0906, 0.7291]], "relaxed_in": "r²SCAN", "starting_structure": "a guess, made by putting other elements into another crystal's structure, and relaxing or resizing it with learned potentials"}, "ground_state": {"method": "r²SCAN", "program": "our DFT code", "energy_above_hull_meV_per_atom": 0, "magnetic_order": "none"}, "notes_on_the_results": {"notes": ["The highest energy at which Ba 5p holds most of the states is −9.74 eV, and the next band begins 0.35 eV above that."]}, "run_times": {"this_property": ["Our DFT code, r²SCAN single point with density of states, 2 runs (30 atoms, 45 k-points, 420-point k-mesh for the density of states): 2.0 to 2.7 min each on 16 vCPUs (AMD EPYC).", "Of these, the runs added for the analysis of the shells (methods run: r²SCAN) used 33 vCPU-minutes.", "Of these, the runs added for the analysis of the band edges (methods run: r²SCAN) used 43 vCPU-minutes.", "A calculation may also rest on runs that weren't added for it."]}}